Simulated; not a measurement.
{"material": "amorphous Si₈₆Al₁₄ oxynitride with 28% N", "family": "silicate, aluminate and oxynitride glasses", "design": {"Al": 14, "Mg": 0, "Sr": 0, "La": 0, "Y": 0, "Sc": 0, "Ta": 0, "Ti": 0, "nitrogen": 28}, "nominal_atomic_percent": {"Si": 31.93, "Al": 5.2, "O": 45.26, "N": 17.6}, "method": "One small cell of this glass, which a learned potential quenched from the melt. r²SCAN in the DFT code relaxed the atoms without spin, in a cell whose volume the potential had set, and HSE06 was run on the result. A gap lies between a cell's highest filled and lowest empty levels at Γ, so tail and defect states count. The formation energy is from the elements' crystals and O₂ and N₂ molecules, with no correction. The quench is many orders of magnitude faster than any real melt's, and the glass has no hydrogen or pores, so a deposited film may be denser or lighter. This composition may crystallise, unmix or lose nitrogen when it is really melted.", "check_against_measurements": "None of these values has been checked against measurements.", "atoms_in_the_cell": {"Al": 4, "N": 14, "O": 35, "Si": 25}, "shows_crystalline_order": false, "formation_energy_ev_per_atom": -2.306, "r2scan_gap_ev": 3.705, "hse06_gap_ev": 4.666, "relaxation": {"converged": true, "steps": 6, "energy_change_ev": -0.086, "largest_force_left_ev_per_angstrom": 0.015}, "structure_from_the_learned_potential": {"cubic_cell_side_angstrom": 10.038, "positions_angstrom": {"Al": [[4.664, 7.998, 5.38], [1.067, 4.386, 6.46], [6.065, 3.137, 6.253], [8.339, 2.201, 4.379]], "N": [[6.803, 1.674, 0.522], [8.655, 6.018, 9.936], [3.76, 7.538, 1.649], [4.548, 2.181, 5.481], [0.683, 2.668, 7.113], [8.501, 8.292, 2.906], [9.995, 5.019, 5.075], [9.789, 8.24, 0.83], [6.704, 6.983, 1.149], [3.762, 4.102, 3.743], [1.364, 9.145, 2.993], [8.922, 2.683, 9.683], [1.858, 6.309, 3.24], [9.94, 7.692, 8.132]], "O": [[4.983, 9.842, 6.215], [3.353, 1.112, 7.93], [7.677, 3.606, 5.375], [2.222, 0.557, 5.667], [9.895, 1.462, 4.801], [4.292, 6.529, 4.585], [3.932, 1.135, 0.423], [0.072, 0.043, 7.091], [2.865, 1.463, 3.413], [5.314, 4.674, 6.091], [5.194, 1.979, 2.671], [2.659, 4.9, 6.124], [1.614, 2.252, 9.58], [9.43, 0.677, 1.676], [6.606, 2.566, 7.827], [7.174, 1.106, 5.199], [0.538, 4.749, 8.359], [1.118, 4.021, 2.831], [9.199, 5.857, 2.47], [8.245, 2.614, 2.699], [6.558, 4.299, 9.838], [4.113, 6.099, 9.261], [4.393, 7.594, 7.039], [9.104, 8.202, 5.519], [7.587, 6.233, 4.73], [1.776, 9.623, 9.482], [5.606, 9.589, 1.771], [1.795, 6.966, 9.824], [6.453, 6.548, 8.428], [5.059, 8.464, 9.52], [8.485, 5.49, 7.182], [3.44, 8.834, 4.167], [7.581, 9.338, 7.19], [3.003, 4.927, 1.16], [6.497, 8.518, 4.934]], "Si": [[9.791, 9.212, 2.212], [8.418, 1.897, 1.251], [6.643, 9.853, 5.956], [8.388, 5.113, 5.592], [8.585, 7.055, 1.435], [6.973, 5.879, 9.837], [4.142, 2.446, 3.819], [0.826, 8.251, 9.564], [4.015, 5.064, 5.229], [7.161, 2.851, 9.32], [5.368, 8.13, 1.087], [2.326, 0.081, 3.987], [9.415, 6.023, 8.444], [5.359, 1.106, 1.29], [3.136, 6.394, 0.466], [0.594, 1.273, 6.206], [3.818, 1.004, 6.41], [7.972, 7.779, 4.408], [2.621, 7.798, 2.956], [0.363, 5.376, 3.442], [2.664, 0.99, 9.426], [0.365, 2.997, 8.798], [9.156, 8.772, 7.042], [2.579, 4.764, 2.718], [4.981, 7.213, 8.451]]}}, "structure_relaxed_by_dft": {"cubic_cell_side_angstrom": 10.038, "positions_angstrom": {"Al": [[4.682, 7.997, 5.387], [1.087, 4.385, 6.438], [6.071, 3.158, 6.262], [8.356, 2.199, 4.373]], "N": [[6.799, 1.682, 0.525], [8.649, 5.985, 9.928], [3.755, 7.533, 1.642], [4.549, 2.187, 5.481], [0.673, 2.667, 7.102], [8.49, 8.298, 2.924], [9.999, 4.998, 5.053], [9.786, 8.229, 0.843], [6.714, 7.007, 1.112], [3.745, 4.104, 3.743], [1.356, 9.134, 3.01], [8.916, 2.7, 9.693], [1.864, 6.3, 3.228], [9.943, 7.683, 8.15]], "O": [[5.01, 9.854, 6.283], [3.341, 1.107, 7.93], [7.685, 3.604, 5.388], [2.239, 0.559, 5.671], [9.925, 1.459, 4.793], [4.304, 6.541, 4.573], [3.92, 1.137, 0.428], [0.071, 0.039, 7.098], [2.845, 1.47, 3.412], [5.316, 4.686, 6.075], [5.185, 1.977, 2.68], [2.671, 4.916, 6.114], [1.6, 2.25, 9.584], [9.422, 0.67, 1.671], [6.619, 2.566, 7.82], [7.204, 1.091, 5.205], [0.539, 4.741, 8.343], [1.118, 4.023, 2.811], [9.208, 5.866, 2.46], [8.24, 2.613, 2.695], [6.538, 4.306, 9.805], [4.129, 6.101, 9.27], [4.368, 7.575, 7.033], [9.092, 8.19, 5.547], [7.588, 6.226, 4.711], [1.773, 9.624, 9.506], [5.6, 9.591, 1.767], [1.79, 6.958, 9.83], [6.447, 6.566, 8.415], [5.043, 8.467, 9.516], [8.485, 5.508, 7.167], [3.451, 8.842, 4.159], [7.596, 9.354, 7.232], [2.992, 4.914, 1.147], [6.506, 8.515, 4.977]], "Si": [[9.78, 9.21, 2.218], [8.421, 1.894, 1.246], [6.669, 9.86, 5.989], [8.4, 5.115, 5.578], [8.569, 7.046, 1.422], [6.966, 5.881, 9.815], [4.124, 2.452, 3.822], [0.829, 8.243, 9.58], [4.014, 5.078, 5.215], [7.146, 2.86, 9.323], [5.36, 8.136, 1.075], [2.324, 0.081, 3.983], [9.41, 6.009, 8.448], [5.354, 1.111, 1.295], [3.137, 6.375, 0.461], [0.597, 1.266, 6.211], [3.831, 1.016, 6.419], [7.978, 7.775, 4.42], [2.63, 7.786, 2.96], [0.361, 5.37, 3.42], [2.655, 0.992, 9.435], [0.355, 2.997, 8.791], [9.157, 8.763, 7.064], [2.575, 4.765, 2.701], [4.974, 7.223, 8.444]]}}, "run_times": ["a learned potential's quench at 7 K/ps in LAMMPS, 4 melts to a run, 4 runs (399 to 404 atoms): 4,916 to 4,999 s each on 4 vCPUs (AMD EPYC).", "a learned potential's quench of 6 small cells in LAMMPS (81 atoms): 252 s on 4 vCPUs (AMD EPYC).", "r²SCAN relaxation, 6 runs (78 to 81 atoms): 15 to 38 s each on 16 vCPUs (AMD EPYC).", "r²SCAN single point, 6 runs (78 to 81 atoms): 6 to 11 s each on 16 vCPUs (AMD EPYC).", "HSE06 single point, 6 runs (78 to 81 atoms): 13 to 22 s each on 16 vCPUs (AMD EPYC)."]}